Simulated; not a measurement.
{"reaction": "Nb(OH)2F3 + H2O → Nb(OH)3F2 + HF", "what": "Protolysis in the gas: the OH of H2O takes the place of F on Nb, and that leaves with its H.", "about": "One reaction of two uncharged molecules in the gas. The first is a precursor for atomic layer or chemical vapour deposition, a fragment of one or the product of its earlier exchanges, and the other a co-reactant, etchant, by-product or radical that it may meet. Such reactions run where doses overlap, and are only analogues of those on a surface. The reaction was listed by rule, so the same pair may react faster in another way, and its molecules may never have been made. Each is taken as a monomer, though some, such as BH3 and many of Al's, dimerise. Formulas show which atoms are joined, and no multiple bonds.", "method": {"program": "PySCF 2.15.1, in Gaussian basis sets with density fitting. Elements beyond Kr have scalar-relativistic core potentials, and lighter ones no relativity.", "search": "The learned potential OrbMol-v2 searched each molecule's shapes, conformers and spins. It sought the path from random guesses with the bonds half made, and by drawing the free molecules together, and followed each saddle down on both sides. Isomers of one complex are taken to interconvert freely.", "structures": "The lowest few forms of each molecule and the lowest path's saddles were relaxed in ωB97X-D3(BJ), in def2-TZVP with def2-SVP on C and H. So were that path's intermediates, and the reactants' complex and the deepest one where the potential binds them by over 34 kJ/mol, in one whole spin. That functional also gave the harmonic vibrations (by finite differences), the dipoles, the Mayer bond orders and the Hirshfeld charges, whose free atoms are spherical, spin-restricted Hartree–Fock ones.", "energies": "Single points on those structures in def2-TZVPD, with no counterpoise correction. ωB97M-V is the main method, and each molecule has the spin that is lowest in it. Open shells are unrestricted, and so is a singlet saddle, pair's complex or molecule with a partly filled d shell, where ωB97X-D3(BJ) finds that lower. Those states were tested for stability only in that functional, from which the others start. The d⁰ molecules of Cr, Ru and Os were tested too, unless a doubt says otherwise, but are taken as open shells only where all four functionals prefer that by 8 kJ/mol or more, since exact exchange favours it. Other singlet molecules are restricted and untested. r²SCAN has no exact exchange, and usually puts barriers too low. Spin–orbit coupling is left out, but for the levels of free O, OH and halogen atoms, which are from separate first-order PBE0 runs in our DFT code.", "CCSD(T)": "On restricted Hartree–Fock orbitals with a frozen core, in def2-TZVPP, plus MP2's change on going to def2-QZVPP. It isn't extrapolated to a complete basis. Transition metals' outer s and p shells, and the d shells of Ga to Br and In to I, are correlated in these valence bases with no counterpoise correction, which overbinds their saddles and complexes (by up to 26 kJ/mol, or 39%, in a few tests in MP2).", "thermal_terms": "Ideal gases at 1 bar, of rigid rotors with unscaled harmonic vibrations, each in one conformer. The entropy of modes under about 100 cm⁻¹ is damped by Grimme's formula. All the methods share these terms.", "rates": "Transition-state theory from the free reactants over each saddle, with Eckart's tunnelling. That is in series with their meeting, as hard spheres 5 Å across, and with the products' parting, by detailed balance with such a meeting (or for a single product, with its falling apart at kT/h). They're forward rates, in the limit of high pressure, with any complex in a steady state. An error of 10 kJ/mol changes one eightfold at 300 °C. The shared entropies' error can be tenfold too, and isn't in the spread."}, "known_errors": ["Against measurements on small molecules, ωB97M-V missed three of our five marks. Its reaction enthalpies are off by 7 kJ/mol on average (8%) in 27 cases with no transition metal, which passed, and by 20 (24%) in 14 with one, which missed. Its 16 rates of abstraction are off threefold on average, which passed. Its 12 other rates are off twentyfold, and their changes between like cases by 106%, which missed. The worst are its only two of transition metals: Ti(NMe2)4 with NH3 is ten million times too slow, for no known reason, and Fe(CO)4 with H2, which changes spin, 20,000 times too fast. Its 20 activation energies are off by 7 kJ/mol (42%), which missed. In that order CCSD(T), which lacks that Ti case, is off by 6%, 16%, elevenfold, eightfold and 21%. Four more cases have no calculated rate. Nearly all the rates are of silanes and germanes, and none is of Mo, W, Ru, Rh or Ir, nor of an exchange between centres, a silylation, an addition to an oxo or a transfer of O.", "In 47 random cases with a rate, most of them small, a separate search from other random starts gave one over ten times higher in 1 (2%), by 300,000 times, and over ten times lower in 2.", "DFT refines only the potential's lowest saddle for a stage, unless that fails. "], "molecules": {"Nb(OH)2F3": {"spin": "singlet", "reacting_bonds": ["Nb–F 1.90 Å, order 0.86"], "charges_e": ["Nb +1.10"], "dipole_D": 2.95, "symmetry_number": 1}, "H2O": {"spin": "singlet", "reacting_bonds": ["H–O 0.96 Å, order 1.00"], "dipole_D": 2.05, "symmetry_number": 2}, "Nb(OH)3F2": {"spin": "singlet", "reacting_bonds": ["Nb–O 1.89 Å, order 1.04"], "charges_e": ["Nb +1.06"], "dipole_D": 2.06, "symmetry_number": 1}, "HF": {"spin": "singlet", "reacting_bonds": ["H–F 0.93 Å, order 0.97"], "dipole_D": 1.9, "symmetry_number": 1}}, "reaction_enthalpy_at_298_K_kJ_mol": {"ωB97M-V": 36.2, "PW6B95-D3(BJ)": 33.8, "PBE0-D3(BJ)": 34.4, "r²SCAN-D4": 38.8, "CCSD(T)": 29.8, "range": "9.0 kJ/mol, 26% of their mean size", "signs": "agree"}, "of_which_zero_point_kJ_mol": -1.4, "reaction_entropy_at_298_K_J_mol_K": -8.2, "ωB97M-V_reaction_free_energy_at_1_bar_kJ_mol": {"100 °C": 39.4, "200 °C": 40.3, "300 °C": 41.1, "400 °C": 41.9}, "paths": [{"whole_spin": "singlet", "tries": 276, "path": "The lowest found. A lower one may exist.", "stages": [{"saddle_between": "the reactants' complex and the products' complex, by descents in DFT", "imaginary_mode_cm-1": "19i", "enthalpy_over_the_free_reactants_at_298_K_kJ_mol": {"ωB97M-V": 6.3, "PW6B95-D3(BJ)": 8.5, "PBE0-D3(BJ)": 5.6, "r²SCAN-D4": -1.3, "CCSD(T)": 4.0, "range": "9.8 kJ/mol, of values near zero", "signs": "too near zero to tell"}, "of_which_zero_point_kJ_mol": 4.3, "entropy_at_298_K_J_mol_K": -154.3, "parting": ["Nb–F 2.37 Å, order 0.31", "H–O 1.43 Å, order 0.25"], "forming": ["Nb–O 2.03 Å, order 0.75", "H–F 1.02 Å, order 0.70"], "charge_on_the_first_reactants_atoms_e": 0.01, "structure_Å": "Nb 0.00 0.00 0.00; F -1.18 0.94 1.82; F -1.31 -1.38 0.02; F 1.32 1.23 0.48; O -1.09 1.21 -0.91; H -1.79 1.79 -0.59; O 1.00 -0.86 -1.31; H 0.79 -1.59 -1.89; O 0.39 -0.76 1.84; H -0.56 0.23 2.22; H 0.03 -1.65 1.98"}], "lowest_complexes_found": [{"what": "the reactants' complex", "enthalpy_over_the_free_reactants_at_298_K_kJ_mol": {"ωB97M-V": -64.9, "PW6B95-D3(BJ)": -62.2, "PBE0-D3(BJ)": -59.2, "r²SCAN-D4": -66.0, "range": "6.8 kJ/mol, 11% of their mean size", "signs": "agree"}, "entropy_at_298_K_J_mol_K": -138.9, "parting": ["Nb–F 1.89 Å, order 0.87", "H–O 0.97 Å, order 0.95"], "forming": ["Nb–O 2.35 Å, order 0.33", "H–F 2.46 Å, order 0.00"], "charge_on_the_first_reactants_atoms_e": -0.19}]}], "rates": {"°C": [100, 200, 300, 400], "log10_rate_constant_cm3_per_molecule_and_s": {"ωB97M-V": [-15.4, -15.0, -14.7, -14.4], "PW6B95-D3(BJ)": [-15.7, -15.2, -14.9, -14.6], "PBE0-D3(BJ)": [-15.3, -14.9, -14.6, -14.4], "r²SCAN-D4": [-15.2, -14.3, -14.0, -13.9], "CCSD(T)": [-15.1, -14.7, -14.5, -14.3], "range": [0.6, 0.9, 0.9, 0.7]}, "ωB97M-V_log10_chance_per_collision": [-6.2, -5.8, -5.5, -5.3], "ωB97M-V_limited_at_300_°C_by": "a saddle", "ωB97M-V_tunnelling_factor_at_the_highest_saddle": [1.0, 1.0, 1.0, 1.0]}, "doubts": ["Some of these results are doubtful; see the notes after them."], "notes_on_the_results": {"doubts": ["DFT didn't confirm the potential's lowest saddle for a stage of the singlet path, so the one given is from its next, which was up to 39 kJ/mol higher."]}, "run_times": ["search over shapes, conformers and spins, with the learned potential OrbMol-v2, 4 runs (2 to 9 atoms): 12 to 46 s each on 4 vCPUs (AMD EPYC, Intel Xeon).", "ωB97X-D3(BJ) relaxations and vibrations, and single points in four functionals, in PySCF, 2 runs (8 to 9 atoms): 500 to 660 s each on 8 vCPUs (AMD EPYC).", "ωB97X-D3(BJ) relaxations and vibrations, and single points in four functionals, in PySCF, 2 runs (2 to 3 atoms): 10 to 18 s each on 4 vCPUs (AMD EPYC).", "search for a reaction's path, with the learned potential OrbMol-v2, 2 runs (11 atoms): 246 to 527 s each on 16 vCPUs (AMD EPYC).", "ωB97X-D3(BJ) saddle search and vibrations, and single points in four functionals, in PySCF (11 atoms): 3,361 s on 8 vCPUs (AMD EPYC).", "ωB97X-D3(BJ) relaxation of a complex, its vibrations, and single points in four functionals, in PySCF (11 atoms): 2,639 s on 8 vCPUs (AMD EPYC).", "CCSD(T) in a triple-zeta basis, and MP2 in that and a quadruple-zeta one, in PySCF, 2 runs (9 to 11 atoms): 673 to 2,192 s each on 16 vCPUs (AMD EPYC, Intel Xeon).", "CCSD(T) in a triple-zeta basis, and MP2 in that and a quadruple-zeta one, in PySCF (8 atoms): 577 s on 8 vCPUs (AMD EPYC).", "CCSD(T) in a triple-zeta basis, and MP2 in that and a quadruple-zeta one, in PySCF, 2 runs (2 to 3 atoms): 4 to 5 s each on 4 vCPUs (AMD EPYC)."]}